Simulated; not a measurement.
{"property": "how strain changes a point defect's energies", "host": "β-Ga2O3", "formula": "Ga2O3", "defect": "C on a site of O paired with Si on a site of Ga", "symbol": "C_O–Si_Ga", "method": "Plane-wave PAW DFT, in a supercell of 170 sites with one k-point away from Γ, Gaussian smearing of 0.01 eV and no symmetry, at 0 K and without vibrations, dispersion or spin–orbit coupling. Each charge starts from its own lowest site, structure and spin, which a search of many sites, rebonded shapes and random moves had found in r²SCAN and HSE06, without strain and with an older build. HSE06 relaxed the atoms to 0.005 eV/Å without strain, and to 0.01 at each strain of the series. DD-r²SCAN and r²SCAN each moved the atoms again, without strain. Each method has its own lattice and elastic constants, and its cutoff's middle is 510 eV in HSE06, 570 eV in DD-r²SCAN and 570 eV in r²SCAN. DD-r²SCAN is a dielectric-dependent global hybrid on r²SCAN, whose 26.5% of exact exchange is the inverse of r²SCAN's optical permittivity. G₀W₀ gives only the slope of the host's gap, on r²SCAN's orbitals and lattice and among 4×2×2 k-points, and warned that its gap or screening isn't converged. Each relaxed cell was searched for lower electronic states, with an open shell's net spin held. A strained one starts from the unstrained structure and magnetic order, so another form may come lower under strain. Dipoles come from the stress less the perfect supercell's, averaged over the defect's own symmetry. Charged formation energies have Kumagai and Oba's correction, with r²SCAN's static permittivity and its slope in the strain. Their dipoles take the band edge's own slope, in place of the program's estimated offset.", "known_error": "Against measurements, and as a share of their mean size, HSE06 missed the volumes of 12 dopants in Si, Ge, GaAs and diamond by 20% on average, the pressure shifts of 16 levels in Si, Ge, GaAs and InP by 19%, and the traceless dipoles of 6 defects in Si and diamond by 26%, with every clear sign right. Most of those levels' shifts are largely the band's own. No other host was checked, and so no oxide or nitride.", "definitions": "Strain and stress are positive in tension. The conventional cell's a lies along x and its b in the plane of x and y, and tensors are listed as xx, yy, zz, yz, xz and xy. The elastic dipole is minus the formation energy's slope in the strain, with the atoms' chemical potentials fixed. The relaxation volume is that energy's slope in the pressure, where 1 Å³ is 6.24 meV/GPa. It's the crystal's change of volume at a fixed number of sites. An atom's listed neighbours are only its nearest, and may leave out bonds that are over about a tenth longer. A charged defect's values depend on where its electrons go, and have the Fermi level tied to the valence band's top unless they name the conduction band. Where a strain splits either edge, dipoles and slopes take its mean, while the series takes the highest valence state and the lowest conduction one. Under biaxial strain the crystal is a film on the named plane with a free face, and under uniaxial stress a bar along the named direction with free sides, both by linear elasticity. The values hold only for the printed form and its copies under the host's symmetry. Any form on an unlike site or along an unlike bond wasn't strained, though it can lie close in energy and have slopes of the other sign.", "notes": ["At the charge +1: In the search this pair lay above its separated parts at every Fermi level, so it isn't bound, and would last only while they can't move.", "By the search it can also take the charge +5, at which it wasn't strained.", "All the methods share a supercell and k-point that needn't have the host's symmetry. Where an unpaired electron has nearly equal orbitals to choose from, that can pick one or turn the dipole."], "host_crystal": {"space_group": "C2/m", "a_b_c_Å": {"HSE06": [12.279, 3.042, 5.808], "DD-r²SCAN": [12.163, 3.017, 5.77], "r²SCAN": [12.256, 3.04, 5.809]}, "β_in_HSE06_degrees": 103.8, "volume_per_atom_Å3": {"HSE06": 10.53, "DD-r²SCAN": 10.28, "r²SCAN": 10.51}, "bulk_modulus_GPa": {"HSE06": 181, "DD-r²SCAN": 197, "r²SCAN": 181}, "elastic_constants_in_HSE06_GPa": {"C11": 246, "C12": 127, "C13": 135, "C15": -19, "C22": 357, "C23": 81, "C25": 14, "C33": 358, "C35": 8, "C44": 52, "C46": 18, "C55": 76, "C66": 99}, "band_gap_eV": {"HSE06": 4.19, "DD-r²SCAN": 5.74, "r²SCAN": 3.02}, "gap_under_pressure_meV_per_GPa": {"HSE06": 46.3, "DD-r²SCAN": 44.7, "r²SCAN": 45.0, "G₀W₀": 53.8}, "dipole_to_add_per_unit_charge_for_the_conduction_band_in_HSE06_eV": [8.4, 7.8, 9.0, 0.0, -0.6, 0.0]}, "states": [{"charge": 1, "net_spin_μB": 0, "structure_in_HSE06": {"point_group_within_0.1_Å": "1", "in_words": "One C has 1 O at 1.58 Å, 1 Si at 1.86 Å and 2 Ga at 1.96 to 2.01 Å, and lies 0.57 Å from a site of O, which in the perfect crystal has 3 neighbours at a mean 1.87 Å. One Si has 3 O at 1.66 to 1.68 Å and 1 C at 1.86 Å, and lies on a site of Ga, which in the perfect crystal has 4 neighbours at a mean 1.84 Å. The host's other largest moves are O by 0.66 Å and O by 0.30 Å.", "nearest_atoms_Å": ["Si -0.45 -0.73 -0.36", "C 0.44 0.73 0.37", "O 0.12 0.79 1.92", "O -0.80 -0.65 -1.98", "O 0.42 -2.13 -0.19", "O -1.77 -0.79 0.67", "Ga -0.43 2.30 -0.41", "Ga 2.44 0.82 0.12"]}, "Bader_charges_and_volumes_in_HSE06": "C -1.16 e and 12.3 Å³; Si +3.19 e and 3.3 Å³; the perfect host's Ga +2.01 e and 7.7 Å³; the perfect host's O -1.34 e and 12.4 Å³", "elastic_dipole_eV": {"HSE06": [5.5, 4.4, -12.6, -1.3, 0.8, 0.3], "DD-r²SCAN": [6.1, 4.8, -13.1, -1.3, 1.1, 0.3], "r²SCAN": [5.2, 4.3, -12.3, -1.2, 0.8, 0.3]}, "relaxation_volume_Å3": {"HSE06": 0.2, "DD-r²SCAN": 0.5, "r²SCAN": 0.3}, "relaxation_volume_with_the_Fermi_level_at_the_conduction_band_Å3": {"HSE06": 7.6, "DD-r²SCAN": 7.6, "r²SCAN": 7.5}, "slopes_of_the_formation_energy": {"meV_per_%_of_biaxial_strain": {"(0 0 1)": {"HSE06": -176, "DD-r²SCAN": -193, "r²SCAN": -173}}, "meV_per_%_of_strain_under_uniaxial_stress": {"[1 0 0]": {"HSE06": -85, "DD-r²SCAN": -93, "r²SCAN": -83}}}}, {"charge": 0, "net_spin_μB": 1, "structure_in_HSE06": {"point_group_within_0.04_Å": "1", "in_words": "One C has 1 Si at 1.78 Å and 2 Ga at 1.90 to 1.94 Å, and lies on a site of O, which in the perfect crystal has 3 neighbours at a mean 1.87 Å. One Si has 3 O at 1.67 to 1.68 Å and 1 C at 1.78 Å, and lies on a site of Ga, which in the perfect crystal has 4 neighbours at a mean 1.84 Å. The largest moments, in μB, are 0.64 on C.", "nearest_atoms_Å": ["Si -0.50 -0.72 -0.15", "C 0.49 0.72 0.16", "O -0.94 -0.72 -1.76", "O 0.38 -2.12 0.08", "O -1.76 -0.77 0.96", "Ga -0.48 2.33 -0.13", "Ga 2.41 0.84 0.42"]}, "Bader_charges_and_volumes_in_HSE06": "C -1.67 e and 15.1 Å³; Si +3.19 e and 3.2 Å³", "elastic_dipole_eV": {"HSE06": [0.1, 3.7, -4.4, 0.4, 1.1, 0.1], "DD-r²SCAN": [0.3, 4.1, -4.5, 0.4, 1.2, 0.2], "r²SCAN": [0.1, 3.6, -4.4, 0.3, 1.1, 0.1]}, "relaxation_volume_Å3": {"HSE06": -0.1, "DD-r²SCAN": 0.1, "r²SCAN": 0.0}, "slopes_of_the_formation_energy": {"meV_per_%_of_biaxial_strain": {"(0 0 1)": {"HSE06": -66, "DD-r²SCAN": -74, "r²SCAN": -67}}, "meV_per_%_of_strain_under_uniaxial_stress": {"[1 0 0]": {"HSE06": -7, "DD-r²SCAN": -10, "r²SCAN": -9}}}}, {"charge": -1, "net_spin_μB": 0, "structure_in_HSE06": {"point_group_within_0.1_Å": "m", "in_words": "One Si has 3 O at 1.69 Å and 1 C at 1.77 Å, and lies on a site of Ga, which in the perfect crystal has 4 neighbours at a mean 1.84 Å. One C has 1 Si at 1.77 Å and 3 Ga at 1.95 to 2.00 Å, and lies on a site of O, which in the perfect crystal has 4 neighbours at a mean 2.01 Å.", "nearest_atoms_Å": ["Si 0.64 0.00 -0.61", "C -0.65 0.00 0.60", "O 0.29 0.00 -2.26", "O 1.60 -1.38 -0.43", "O 1.60 1.38 -0.42", "Ga -2.47 0.00 -0.12", "Ga -0.84 1.43 1.98", "Ga -0.84 -1.44 1.98"]}, "Bader_charges_and_volumes_in_HSE06": "Si +3.16 e and 3.4 Å³; C -2.09 e and 15.0 Å³", "elastic_dipole_eV": {"HSE06": [6.9, 2.0, 2.1, 0.0, 0.9, 0.0], "DD-r²SCAN": [7.2, 2.3, 2.3, 0.0, 0.8, 0.0], "r²SCAN": [7.0, 2.2, 1.9, 0.0, 1.0, 0.0]}, "relaxation_volume_Å3": {"HSE06": 3.7, "DD-r²SCAN": 3.6, "r²SCAN": 3.8}, "relaxation_volume_with_the_Fermi_level_at_the_conduction_band_Å3": {"HSE06": -3.7, "DD-r²SCAN": -3.5, "r²SCAN": -3.4}, "slopes_of_the_formation_energy": {"meV_per_%_of_biaxial_strain": {"(0 0 1)": {"HSE06": -77, "DD-r²SCAN": -82, "r²SCAN": -81}}, "meV_per_%_of_strain_under_uniaxial_stress": {"[1 0 0]": {"HSE06": -60, "DD-r²SCAN": -60, "r²SCAN": -61}}}}], "levels": [{"transition": "(+1/0)", "above_the_valence_band_eV": {"HSE06": 3.02, "DD-r²SCAN": 3.5, "r²SCAN": 1.94}, "growth_of_its_distance_from_the_valence_band_meV_per_GPa": {"HSE06": -2, "DD-r²SCAN": -2, "r²SCAN": -2}, "growth_of_its_distance_from_the_conduction_band_meV_per_GPa": {"HSE06": 48, "DD-r²SCAN": 47, "r²SCAN": 47}}, {"transition": "(0/-1)", "notes": ["These charges' lowest forms are different centres, on unlike sites, along unlike axes or with their parts exchanged. So this level and its shifts hold only if the defect can move from one to the other."], "above_the_valence_band_eV": {"HSE06": 3.58, "DD-r²SCAN": 4.56, "r²SCAN": 2.85}, "growth_of_its_distance_from_the_valence_band_meV_per_GPa": {"HSE06": 23, "DD-r²SCAN": 22, "r²SCAN": 24}, "growth_of_its_distance_from_the_conduction_band_meV_per_GPa": {"HSE06": 23, "DD-r²SCAN": 23, "r²SCAN": 21}}], "agreement_of_the_methods": "Each of the defect's volumes and slopes has 3 methods. Of the 12 that aren't close to zero, they agree on every sign, and their range is a median 8% of the largest size. They agree on the order of the charges' volumes.", "series_in_HSE06": {"hydrostatic_pressure": {"volume_change_%": [-1.5, 0.0, 1.5], "pressure_GPa": [2.8, 0.0, -2.63], "band_gap_eV": [4.316, 4.19, 4.065], "charge_+1": {"change_in_formation_energy_meV": [3, 0, -5], "the_same_at_the_conduction_band_meV": [129, 0, -130], "mean_distance_from_C_to_its_1_nearest_O_Å": [1.582, 1.583, 1.584], "mean_distance_from_Si_to_its_3_nearest_O_Å": [1.659, 1.663, 1.666]}, "charge_0": {"change_in_formation_energy_meV": [-2, 0, 0], "mean_distance_from_C_to_its_1_nearest_Si_Å": [1.769, 1.777, 1.785], "mean_distance_from_Si_to_its_3_nearest_O_Å": [1.67, 1.674, 1.677]}, "charge_-1": {"change_in_formation_energy_meV": [62, 0, -65], "mean_distance_from_Si_to_its_3_nearest_O_Å": [1.687, 1.691, 1.694], "mean_distance_from_C_to_its_1_nearest_Si_Å": [1.757, 1.768, 1.78]}, "(+1/0)_above_the_valence_band_eV": [3.019, 3.024, 3.029], "(0/-1)_between_different_centres_above_the_valence_band_eV": [3.646, 3.583, 3.518]}, "biaxial_strain_on_(0 0 1)": {"strain_%": [-2.0, -1.0, 0.0, 1.0, 2.0], "stress_GPa": [-7.17, -3.62, 0.0, 3.62, 7.17], "volume_change_per_unit_strain": 1.39, "band_gap_eV": [4.386, 4.293, 4.19, 4.038, 3.861], "rise_of_the_valence_top_beyond_its_mean_slope_meV": [-2, -1, 0, 41, 98], "charge_+1": {"change_in_formation_energy_meV": [374, 180, 0, -133, -250], "the_same_at_the_conduction_band_meV": [570, 283, 0, -285, -579], "mean_distance_from_C_to_its_1_nearest_O_Å": [1.588, 1.586, 1.583, 1.58, 1.577], "mean_distance_from_Si_to_its_3_nearest_O_Å": [1.659, 1.661, 1.663, 1.665, 1.667]}, "charge_0": {"change_in_formation_energy_meV": [135, 67, 0, -67, -135], "mean_distance_from_C_to_its_1_nearest_Si_Å": [1.756, 1.766, 1.777, 1.789, 1.801], "mean_distance_from_Si_to_its_3_nearest_O_Å": [1.671, 1.672, 1.674, 1.675, 1.677]}, "charge_-1": {"change_in_formation_energy_meV": [157, 78, 0, -120, -260], "mean_distance_from_Si_to_its_3_nearest_O_Å": [1.683, 1.687, 1.691, 1.694, 1.698], "mean_distance_from_C_to_its_1_nearest_Si_Å": [1.753, 1.76, 1.768, 1.777, 1.786]}, "(+1/0)_above_the_valence_band_eV": [2.786, 2.911, 3.024, 3.091, 3.14], "(0/-1)_between_different_centres_above_the_valence_band_eV": [3.604, 3.594, 3.583, 3.529, 3.457]}, "uniaxial_stress_along_[1 0 0]": {"strain_%": [-1.0, 0.0, 1.0], "stress_GPa": [-1.6, 0.0, 1.59], "volume_change_per_unit_strain": 0.39, "band_gap_eV": [4.221, 4.19, 4.157], "charge_+1": {"change_in_formation_energy_meV": [87, 0, -81], "the_same_at_the_conduction_band_meV": [117, 0, -114], "mean_distance_from_C_to_its_1_nearest_O_Å": [1.585, 1.583, 1.58], "mean_distance_from_Si_to_its_3_nearest_O_Å": [1.662, 1.663, 1.664]}, "charge_0": {"change_in_formation_energy_meV": [8, 0, -7], "mean_distance_from_C_to_its_1_nearest_Si_Å": [1.775, 1.777, 1.779], "mean_distance_from_Si_to_its_3_nearest_O_Å": [1.673, 1.674, 1.674]}, "charge_-1": {"change_in_formation_energy_meV": [59, 0, -63], "mean_distance_from_Si_to_its_3_nearest_O_Å": [1.691, 1.691, 1.69], "mean_distance_from_C_to_its_1_nearest_Si_Å": [1.765, 1.768, 1.772]}, "(+1/0)_above_the_valence_band_eV": [2.946, 3.024, 3.098], "(0/-1)_between_different_centres_above_the_valence_band_eV": [3.634, 3.583, 3.527]}}, "run_times": ["HSE06 relaxation and search for lower states of the perfect supercell, in the DFT code (170 atoms): 29 s on one H200.", "HSE06 relaxation and search for lower states, in the DFT code, 3 runs (170 atoms): 31 to 48 s each on one H100.", "HSE06 relaxations and searches for lower states under strain of the perfect supercell, in the DFT code, 2 runs (170 atoms): 53 to 57 s each on one H200.", "HSE06 relaxations and searches for lower states under strain of the perfect supercell, in the DFT code (170 atoms): 91 s on one H100.", "HSE06 relaxations and searches for lower states under strain, in the DFT code, 3 runs (170 atoms): 219 to 355 s each on one H100.", "DD-r²SCAN relaxation and search for lower states of the perfect supercell, in the DFT code (170 atoms): 42 s on one H200.", "DD-r²SCAN relaxation and search for lower states, in the DFT code, 3 runs (170 atoms): 41 to 61 s each on one H100.", "r²SCAN relaxation and search for lower states of the perfect supercell, in the DFT code (170 atoms): 139 s on 8 vCPUs (AMD EPYC).", "r²SCAN relaxation and search for lower states, in the DFT code, 3 runs (170 atoms): 232 to 330 s each on 8 vCPUs (AMD EPYC, Intel Xeon)."]}